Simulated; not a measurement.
{"property": "how strain changes a point defect's energies", "host": "wurtzite GaN", "formula": "GaN", "defect": "Be on a site of Ga paired with an interstitial H", "symbol": "Be_Ga–H_i", "method": "Plane-wave PAW DFT, in a supercell of 156 sites with one k-point away from Γ, Gaussian smearing of 0.01 eV and no symmetry, at 0 K and without vibrations, dispersion or spin–orbit coupling. Each charge starts from its own lowest site, structure and spin, which a search of many sites, rebonded shapes and random moves had found in r²SCAN and HSE06, without strain and with an older build. HSE06 relaxed the atoms to 0.005 eV/Å without strain, and to 0.01 at each strain of the series. DD-r²SCAN and r²SCAN each moved the atoms again, without strain. Each method has its own lattice and elastic constants, and its cutoff's middle is 510 eV in HSE06, 570 eV in DD-r²SCAN and 570 eV in r²SCAN. DD-r²SCAN is a dielectric-dependent global hybrid on r²SCAN, whose 18.4% of exact exchange is the inverse of r²SCAN's optical permittivity. G₀W₀ gives only the slope of the host's gap, on r²SCAN's orbitals and lattice and among 6×6×2 k-points, and warned that its gap or screening isn't converged. Each relaxed cell was searched for lower electronic states. A strained one starts from the unstrained structure and magnetic order, so another form may come lower under strain. Dipoles come from the stress less the perfect supercell's, averaged over the defect's own symmetry.", "known_error": "Against measurements, and as a share of their mean size, HSE06 missed the volumes of 12 dopants in Si, Ge, GaAs and diamond by 20% on average, the pressure shifts of 16 levels in Si, Ge, GaAs and InP by 19%, and the traceless dipoles of 6 defects in Si and diamond by 26%, with every clear sign right. Most of those levels' shifts are largely the band's own. No other host was checked, and so no oxide or nitride.", "definitions": "Strain and stress are positive in tension. The conventional cell's a lies along x and its b in the plane of x and y, and tensors are listed as xx, yy, zz, yz, xz and xy. The elastic dipole is minus the formation energy's slope in the strain, with the atoms' chemical potentials fixed. The relaxation volume is that energy's slope in the pressure, where 1 Å³ is 6.24 meV/GPa. It's the crystal's change of volume at a fixed number of sites. An atom's listed neighbours are only its nearest, and may leave out bonds that are over about a tenth longer. Under biaxial strain the crystal is a film on the named plane with a free face, and under uniaxial stress a bar along the named direction with free sides, both by linear elasticity. The values hold only for the printed form and its copies under the host's symmetry. Any form on an unlike site or along an unlike bond (basal instead of along c, or the reverse) wasn't strained, though it can lie close in energy and have slopes of the other sign.", "notes": [], "host_crystal": {"space_group": "P6_3mc", "a_b_c_Å": {"HSE06": [3.185, 3.185, 5.178], "DD-r²SCAN": [3.171, 3.171, 5.157], "r²SCAN": [3.184, 3.184, 5.184]}, "volume_per_atom_Å3": {"HSE06": 11.37, "DD-r²SCAN": 11.23, "r²SCAN": 11.38}, "bulk_modulus_GPa": {"HSE06": 199, "DD-r²SCAN": 209, "r²SCAN": 196}, "elastic_constants_in_HSE06_GPa": {"C11": 368, "C12": 134, "C13": 96, "C33": 402, "C44": 101, "C66": 117}, "band_gap_eV": {"HSE06": 3.22, "DD-r²SCAN": 3.81, "r²SCAN": 2.37}, "gap_under_pressure_meV_per_GPa": {"HSE06": 38.6, "DD-r²SCAN": 37.6, "r²SCAN": 35.7, "G₀W₀": 46.2}}, "states": [{"charge": 0, "net_spin_μB": 0, "structure_in_HSE06": {"point_group_within_0.1_Å": "3m", "in_words": "One Be has 3 N at 1.71 Å and 1 H at 1.82 Å, and lies 0.65 Å from a site of Ga, which in the perfect crystal has 4 neighbours at a mean 1.95 Å. One H lies between the sites, with 1 N at 1.01 Å.", "nearest_atoms_Å": ["Be 0.00 0.00 -0.91", "H 0.00 0.00 0.91", "N 0.00 0.00 1.92", "N 1.48 -0.85 -0.92", "N -1.48 -0.85 -0.92", "N 0.00 1.71 -0.92"]}, "Bader_charges_and_volumes_in_HSE06": "Be +1.71 e and 1.7 Å³; H +0.30 e and 2.8 Å³; the perfect host's Ga +1.69 e and 9.1 Å³; the perfect host's N -1.69 e and 13.7 Å³", "elastic_dipole_eV": {"HSE06": [-5.8, -5.8, 4.8, 0.0, 0.0, 0.0], "DD-r²SCAN": [-5.7, -5.7, 4.9, 0.0, 0.0, 0.0], "r²SCAN": [-5.6, -5.6, 4.7, 0.0, 0.0, 0.0]}, "relaxation_volume_Å3": {"HSE06": -1.8, "DD-r²SCAN": -1.7, "r²SCAN": -1.7}, "slopes_of_the_formation_energy": {"meV_per_%_of_biaxial_strain": {"(0 0 1)": {"HSE06": 139, "DD-r²SCAN": 139, "r²SCAN": 133}}, "meV_per_%_of_strain_under_uniaxial_stress": {"[1 0 0]": {"HSE06": 47, "DD-r²SCAN": 47, "r²SCAN": 45}}}}], "agreement_of_the_methods": "Each of the defect's volumes and slopes has 3 methods. Of the 3 that aren't close to zero, they agree on every sign, and their range is a median 5% of the largest size.", "series_in_HSE06": {"hydrostatic_pressure": {"volume_change_%": [-1.5, 0.0, 1.5], "pressure_GPa": [3.09, 0.0, -2.88], "band_gap_eV": [3.341, 3.225, 3.11], "charge_0": {"change_in_formation_energy_meV": [-37, 0, 31], "mean_distance_from_Be_to_its_3_nearest_N_Å": [1.695, 1.706, 1.717], "mean_distance_from_H_to_its_1_nearest_N_Å": [1.007, 1.008, 1.009]}}, "biaxial_strain_on_(0 0 1)": {"strain_%": [-2.0, -1.0, 0.0, 1.0, 2.0], "stress_GPa": [-9.77, -4.71, 0.0, 4.37, 8.4], "volume_change_per_unit_strain": 1.52, "band_gap_eV": [3.321, 3.282, 3.225, 3.094, 2.944], "charge_0": {"change_in_formation_energy_meV": [-292, -143, 0, 135, 263], "mean_distance_from_Be_to_its_3_nearest_N_Å": [1.671, 1.688, 1.706, 1.724, 1.743], "mean_distance_from_H_to_its_1_nearest_N_Å": [1.007, 1.007, 1.008, 1.008, 1.009]}}, "uniaxial_stress_along_[1 0 0]": {"strain_%": [-1.0, 0.0, 1.0], "stress_GPa": [-3.15, 0.0, 3.02], "volume_change_per_unit_strain": 0.52, "band_gap_eV": [3.206, 3.225, 3.166], "charge_0": {"change_in_formation_energy_meV": [-48, 0, 46], "mean_distance_from_Be_to_its_3_nearest_N_Å": [1.7, 1.706, 1.712], "mean_distance_from_H_to_its_1_nearest_N_Å": [1.008, 1.008, 1.008]}}}, "run_times": ["HSE06 relaxation and search for lower states of the perfect supercell, in the DFT code (156 atoms): 30 s on one H200.", "HSE06 relaxation and search for lower states, in the DFT code (157 atoms): 35 s on one H100.", "HSE06 relaxations and searches for lower states under strain of the perfect supercell, in the DFT code, 3 runs (156 atoms): 46 to 88 s each on one H200.", "HSE06 relaxations and searches for lower states under strain, in the DFT code (157 atoms): 175 s on one H100.", "DD-r²SCAN relaxation and search for lower states of the perfect supercell, in the DFT code (156 atoms): 40 s on one H200.", "DD-r²SCAN relaxation and search for lower states, in the DFT code (157 atoms): 38 s on one H100.", "r²SCAN relaxation and search for lower states of the perfect supercell, in the DFT code (156 atoms): 181 s on 8 vCPUs (AMD EPYC).", "r²SCAN relaxation and search for lower states, in the DFT code (157 atoms): 229 s on 8 vCPUs (AMD EPYC 9755)."]}